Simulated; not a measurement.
{"series": "Pairs of Sc on a site of Al with a defect between the sites in wurtzite AlN, at the charge -1", "what_changes": "the partner", "about": "These values are gathered from the members' own records, and the series may have further members that aren't given here. A pair of members is compared in the methods that have both. The methods disagree on it if two put it in opposite orders, each by more than any stated margin, and it's otherwise too close to tell if one is within that margin. Signs are counted likewise. A percentage is null where the mean size is within the margin. Agreement between methods doesn't show that they're right.", "quantities": [{"quantity": "the relaxation volume with the Fermi level tied to the valence band's edge, in Å³", "methods_and_checks": ["Plane-wave PAW DFT, from supercells' stresses, with each method on its own lattice. Against measurements, and as a share of their mean size, HSE06 missed the volumes of 12 dopants in Si, Ge, GaAs and diamond by 20% on average, the pressure shifts of 16 levels in Si, Ge, GaAs and InP by 19%, and the traceless dipoles of 6 defects in Si and diamond by 26%, with every clear sign right. Most of those levels' shifts are largely the band's own. No other host was checked, and so no oxide or nitride."], "members": [{"member": "an interstitial H", "HSE06": 10.7, "DD-r²SCAN": 10.8, "r²SCAN": 10.6}, {"member": "an interstitial N", "HSE06": 16.7, "DD-r²SCAN": 16.7, "r²SCAN": 16.8}], "agreement": {"margin": 0.7, "all methods": {"on_each_member's_sign": {"agree": 2, "disagree": 0}, "on_each_pair's_order": {"agree": 1, "disagree": 0}}, "DD-r²SCAN against HSE06": {"on_each_member's_sign": {"agree": 2, "disagree": 0}, "on_each_pair's_order": {"agree": 1, "disagree": 0}, "mean_difference": 0.05, "mean_absolute_difference_as_percent_of_the_mean_size": 0.4, "mean_absolute_difference_in_changes_between_members_as_percent_of_their_mean_size": 1.7}, "r²SCAN against HSE06": {"on_each_member's_sign": {"agree": 2, "disagree": 0}, "on_each_pair's_order": {"agree": 1, "disagree": 0}, "mean_difference": 0.0, "mean_absolute_difference_as_percent_of_the_mean_size": 0.7, "mean_absolute_difference_in_changes_between_members_as_percent_of_their_mean_size": 3.3}}}]}